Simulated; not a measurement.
{"series": "Reactions of Hf(MeCp)2(CH3)2, by its Hf–CH3, at models of a dielectric's sites", "what_changes": "the site", "about": "These values are gathered from the members' own records, and the series may have further members that aren't given here. A pair of members is compared in the methods that have both. The methods disagree on it if two put it in opposite orders, each by more than any stated margin, and it's otherwise too close to tell if one is within that margin. Signs are counted likewise. A percentage is null where the mean size is within the margin. Agreement between methods doesn't show that they're right.", "quantities": [{"quantity": "the reaction's enthalpy at 298 K, in kJ/mol", "methods_and_checks": ["Single points in def2-TZVPD in PySCF, on ωB97X-D3(BJ) structures (or in a few cases ωB97X-V's) that the learned potential OrbMol-v2 proposed, with harmonic thermal terms. Each is one reaction of free molecules in the gas, which was listed by rule, and the pair may react faster in another way. Against measurements on small molecules, ωB97M-V missed three of our five marks. Its reaction enthalpies are off by 7 kJ/mol on average (8%) in 27 cases with no transition metal, which passed, and by 20 (24%) in 14 with one, which missed. Its 16 rates of abstraction are off threefold on average, which passed. Its 12 other rates are off twentyfold, and their changes between like cases by 106%, which missed. The worst are its only two of transition metals: Ti(NMe2)4 with NH3 is ten million times too slow, for no known reason, and Fe(CO)4 with H2, which changes spin, 20,000 times too fast. Its 20 activation energies are off by 7 kJ/mol (42%), which missed. In that order CCSD(T), which lacks that Ti case, is off by 6%, 16%, elevenfold, eightfold and 21%. Four more cases have no calculated rate. Nearly all the rates are of silanes and germanes, and none is of Mo, W, Ru, Rh or Ir, nor of an exchange between centres, a silylation, an addition to an oxo or a transfer of O. The second reactant is a small molecule that stands for one site of a surface, and its other groups only cap the bonds that would go on into the solid. It's free in the gas, so it lacks the solid's stiffness, crowding and neighbouring sites, and a cap that bends round and binds can set a value or a trend. Each molecule is taken as a monomer, though some dimerise, as many of Al's do. No site's model was checked against a measurement on a surface. So a small difference between two sites may be chance."], "members": [{"member": "a carbosilane ring of two Si (a low-k SiOCH, as cyclo[CH2SiH2CH2SiH2]), at its Si–C: Hf(MeCp)2(CH3)2 + cyclo[CH2SiH2CH2SiH2] → Hf(CH2SiH2CH2SiH2CH3)(MeCp)2(CH3) (MeCp is methylcyclopentadienyl, C6H7)", "ωB97M-V": -109.7, "PW6B95-D3(BJ)": -107.2, "PBE0-D3(BJ)": -109.6, "r²SCAN-D4": -105.8}, {"member": "a geminal silanol (silica, as Si(OH)2(OSiH3)2), at its H–OSi(OH)(OSiH3)2: Hf(MeCp)2(CH3)2 + Si(OH)2(OSiH3)2 → Hf(OSi(OH)(OSiH3)2)(MeCp)2(CH3) + CH4 (MeCp is methylcyclopentadienyl, C6H7)", "note": "Its own record has doubts.", "ωB97M-V": -213.9, "PW6B95-D3(BJ)": -222.2, "PBE0-D3(BJ)": -211.9, "r²SCAN-D4": -214.4}, {"member": "a hydride on nitride (silicon nitride, as SiH(NH2)3), at its Si–H: Hf(MeCp)2(CH3)2 + SiH(NH2)3 → HfH(MeCp)2(CH3) + Si(CH3)(NH2)3 (MeCp is methylcyclopentadienyl, C6H7)", "ωB97M-V": -20.9, "PW6B95-D3(BJ)": -18.4, "PBE0-D3(BJ)": -23.1, "r²SCAN-D4": -20.3}, {"member": "a lone silanol, in its smallest model (silica, as SiH3OH), at its H–OSiH3: Hf(MeCp)2(CH3)2 + SiH3OH → Hf(OSiH3)(MeCp)2(CH3) + CH4 (MeCp is methylcyclopentadienyl, C6H7)", "ωB97M-V": -194.8, "PW6B95-D3(BJ)": -199.8, "PBE0-D3(BJ)": -191.3, "r²SCAN-D4": -199.8}, {"member": "a pair of neighbouring silanols (silica, as HOSiH2OSiH2OH), at its H–OSiH2OSiH2OH: Hf(MeCp)2(CH3)2 + HOSiH2OSiH2OH → Hf(OSiH2OSiH2OH)(MeCp)2(CH3) + CH4 (MeCp is methylcyclopentadienyl, C6H7)", "note": "Its own record has doubts.", "ωB97M-V": -209.9, "PW6B95-D3(BJ)": -217.1, "PBE0-D3(BJ)": -207.6, "r²SCAN-D4": -213.1}, {"member": "a silanol beside a fluoride (silica, as SiF(OH)(OSiH3)2), at its H–OSiF(OSiH3)2: Hf(MeCp)2(CH3)2 + SiF(OH)(OSiH3)2 → Hf(OSiF(OSiH3)2)(MeCp)2(CH3) + CH4 (MeCp is methylcyclopentadienyl, C6H7)", "note": "Its own record has doubts.", "ωB97M-V": -217.0, "PW6B95-D3(BJ)": -224.6, "PBE0-D3(BJ)": -213.8, "r²SCAN-D4": -218.8}, {"member": "a silanol beside a methyl (a low-k SiOCH, as Si(OH)(CH3)(OSiH3)2), at its H–OSi(CH3)(OSiH3)2: Hf(MeCp)2(CH3)2 + Si(OH)(CH3)(OSiH3)2 → Hf(OSi(CH3)(OSiH3)2)(MeCp)2(CH3) + CH4 (MeCp is methylcyclopentadienyl, C6H7)", "note": "Its own record has doubts.", "ωB97M-V": -211.2, "PW6B95-D3(BJ)": -220.1, "PBE0-D3(BJ)": -208.7, "r²SCAN-D4": -211.8}, {"member": "a silanol on nitride (silicon nitride, as Si(OH)(NH2)3), at its H–OSi(NH2)3: Hf(MeCp)2(CH3)2 + Si(OH)(NH2)3 → Hf(OSi(NH2)3)(MeCp)2(CH3) + CH4 (MeCp is methylcyclopentadienyl, C6H7)", "ωB97M-V": -197.8, "PW6B95-D3(BJ)": -202.7, "PBE0-D3(BJ)": -195.0, "r²SCAN-D4": -201.8}, {"member": "a silanone, which is an Si=O (silica, as Si(O)(OSiH3)2), at its Si–O: Hf(MeCp)2(CH3)2 + Si(O)(OSiH3)2 → Hf(OSi(CH3)(OSiH3)2)(MeCp)2(CH3) (MeCp is methylcyclopentadienyl, C6H7)", "ωB97M-V": -401.2, "PW6B95-D3(BJ)": -403.3, "PBE0-D3(BJ)": -404.7, "r²SCAN-D4": -396.8}, {"member": "a silazane ring of two Si (silicon nitride, as cyclo[NHSiH2NHSiH2]), at its H–cyclo[NSiH2NHSiH2]: Hf(MeCp)2(CH3)2 + cyclo[NHSiH2NHSiH2] → Hf(cyclo[NSiH2NHSiH2])(MeCp)2(CH3) + CH4 (MeCp is methylcyclopentadienyl, C6H7)", "note": "Its own record has doubts.", "ωB97M-V": -137.0, "PW6B95-D3(BJ)": -146.1, "PBE0-D3(BJ)": -138.4, "r²SCAN-D4": -138.6}, {"member": "a silazane ring of two Si (silicon nitride, as cyclo[NHSiH2NHSiH2]), at its Si–N: Hf(MeCp)2(CH3)2 + cyclo[NHSiH2NHSiH2] → Hf(NHSiH2NHSiH2CH3)(MeCp)2(CH3) (MeCp is methylcyclopentadienyl, C6H7)", "note": "Its own record has doubts.", "ωB97M-V": -155.3, "PW6B95-D3(BJ)": -155.5, "PBE0-D3(BJ)": -157.6, "r²SCAN-D4": -155.2}, {"member": "a siloxane ring of three Si (silica, as cyclo[OSiH2OSiH2OSiH2]), at its Si–O: Hf(MeCp)2(CH3)2 + cyclo[OSiH2OSiH2OSiH2] → Hf(OSiH2OSiH2OSiH2CH3)(MeCp)2(CH3) (MeCp is methylcyclopentadienyl, C6H7)", "ωB97M-V": -112.6, "PW6B95-D3(BJ)": -115.7, "PBE0-D3(BJ)": -117.4, "r²SCAN-D4": -113.5}, {"member": "a siloxane ring of two Si (silica, as cyclo[OSiH2OSiH2]), at its Si–O: Hf(MeCp)2(CH3)2 + cyclo[OSiH2OSiH2] → Hf(OSiH2OSiH2CH3)(MeCp)2(CH3) (MeCp is methylcyclopentadienyl, C6H7)", "note": "Its own record has doubts.", "ωB97M-V": -223.4, "PW6B95-D3(BJ)": -222.2, "PBE0-D3(BJ)": -226.4, "r²SCAN-D4": -226.6}, {"member": "a twofold Si, which is a silylene (silica, as SiH3OSiOSiH3): Hf(MeCp)2(CH3)2 + SiH3OSiOSiH3 → Hf(Si(CH3)(OSiH3)2)(MeCp)2(CH3) (MeCp is methylcyclopentadienyl, C6H7)", "note": "Its own record has doubts.", "ωB97M-V": -160.8, "PW6B95-D3(BJ)": -175.2, "PBE0-D3(BJ)": -187.6, "r²SCAN-D4": -179.9}, {"member": "an amino group (silicon nitride, as Si(NH2)4), at its H–NHSi(NH2)3: Hf(MeCp)2(CH3)2 + Si(NH2)4 → Hf(NHSi(NH2)3)(MeCp)2(CH3) + CH4 (MeCp is methylcyclopentadienyl, C6H7)", "ωB97M-V": -113.8, "PW6B95-D3(BJ)": -120.1, "PBE0-D3(BJ)": -114.3, "r²SCAN-D4": -115.8}, {"member": "an amino group (silicon nitride, as Si(NH2)4), at its Si–NH2: Hf(MeCp)2(CH3)2 + Si(NH2)4 → Hf(MeCp)2(CH3)(NH2) + Si(CH3)(NH2)3 (MeCp is methylcyclopentadienyl, C6H7)", "note": "Its own record has doubts.", "ωB97M-V": -31.7, "PW6B95-D3(BJ)": -33.3, "PBE0-D3(BJ)": -34.4, "r²SCAN-D4": -35.6}, {"member": "an imide bridge (silicon nitride, as SiH3NHSiH3), at its H–N(SiH3)2: Hf(MeCp)2(CH3)2 + SiH3NHSiH3 → Hf(N(SiH3)2)(MeCp)2(CH3) + CH4 (MeCp is methylcyclopentadienyl, C6H7)", "ωB97M-V": -130.2, "PW6B95-D3(BJ)": -142.7, "PBE0-D3(BJ)": -129.6, "r²SCAN-D4": -128.2}, {"member": "boron's hydroxyl (silica, as B(OH)(OSiH3)2), at its H–OB(OSiH3)2: Hf(MeCp)2(CH3)2 + B(OH)(OSiH3)2 → Hf(OB(OSiH3)2)(MeCp)2(CH3) + CH4 (MeCp is methylcyclopentadienyl, C6H7)", "ωB97M-V": -195.7, "PW6B95-D3(BJ)": -199.9, "PBE0-D3(BJ)": -191.2, "r²SCAN-D4": -198.5}], "agreement": {"margin": 4.0, "all methods": {"on_each_member's_sign": {"agree": 18, "disagree": 0}, "on_each_pair's_order": {"agree": 138, "disagree": 0, "too_close_to_tell": 15}}, "PW6B95-D3(BJ) against ωB97M-V": {"on_each_member's_sign": {"agree": 18, "disagree": 0}, "on_each_pair's_order": {"agree": 140, "disagree": 0, "too_close_to_tell": 13}, "mean_difference": -4.96, "mean_absolute_difference_as_percent_of_the_mean_size": 3.3, "mean_absolute_difference_in_changes_between_members_as_percent_of_their_mean_size": 6.3}, "PBE0-D3(BJ) against ωB97M-V": {"on_each_member's_sign": {"agree": 18, "disagree": 0}, "on_each_pair's_order": {"agree": 142, "disagree": 0, "too_close_to_tell": 11}, "mean_difference": -1.43, "mean_absolute_difference_as_percent_of_the_mean_size": 2.3, "mean_absolute_difference_in_changes_between_members_as_percent_of_their_mean_size": 6.7}, "r²SCAN-D4 against ωB97M-V": {"on_each_member's_sign": {"agree": 18, "disagree": 0}, "on_each_pair's_order": {"agree": 144, "disagree": 0, "too_close_to_tell": 9}, "mean_difference": -2.09, "mean_absolute_difference_as_percent_of_the_mean_size": 2.0, "mean_absolute_difference_in_changes_between_members_as_percent_of_their_mean_size": 5.3}}}, {"quantity": "the enthalpy of the fastest path's highest saddle over the free reactants at 298 K, in kJ/mol", "methods_and_checks": ["Single points in def2-TZVPD in PySCF, on ωB97X-D3(BJ) structures (or in a few cases ωB97X-V's) that the learned potential OrbMol-v2 proposed, with harmonic thermal terms. Each is one reaction of free molecules in the gas, which was listed by rule, and the pair may react faster in another way. Against measurements on small molecules, ωB97M-V missed three of our five marks. Its reaction enthalpies are off by 7 kJ/mol on average (8%) in 27 cases with no transition metal, which passed, and by 20 (24%) in 14 with one, which missed. Its 16 rates of abstraction are off threefold on average, which passed. Its 12 other rates are off twentyfold, and their changes between like cases by 106%, which missed. The worst are its only two of transition metals: Ti(NMe2)4 with NH3 is ten million times too slow, for no known reason, and Fe(CO)4 with H2, which changes spin, 20,000 times too fast. Its 20 activation energies are off by 7 kJ/mol (42%), which missed. In that order CCSD(T), which lacks that Ti case, is off by 6%, 16%, elevenfold, eightfold and 21%. Four more cases have no calculated rate. Nearly all the rates are of silanes and germanes, and none is of Mo, W, Ru, Rh or Ir, nor of an exchange between centres, a silylation, an addition to an oxo or a transfer of O. The second reactant is a small molecule that stands for one site of a surface, and its other groups only cap the bonds that would go on into the solid. It's free in the gas, so it lacks the solid's stiffness, crowding and neighbouring sites, and a cap that bends round and binds can set a value or a trend. Each molecule is taken as a monomer, though some dimerise, as many of Al's do. No site's model was checked against a measurement on a surface. So a small difference between two sites may be chance."]}]}